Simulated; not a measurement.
{"formula": "LiLuP4O12", "space_group": "C2/c", "property": "Bader charges", "method": {"name": "r²SCAN, with Bader's analysis of the density", "program": "our DFT code", "known_error": "In our tests on over 100 crystals, our DFT code's and VASP's mean charges of an element differed by 0.01 e in the median, and by about 0.3 e at most, in perchlorates, where our DFT code's match a calculation with all the electrons."}, "notes": ["Sites are numbered by element in the order of the structure's list, and are given only where an element's atoms differ by 0.05 e or more.", "A Bader charge is not an oxidation state: in a salt it's usually smaller, and in an alloy it also counts how the atoms share the space.", "Our own script averages the atoms' charges, and gives any maximum of the density on a bond between two like atoms of a non-metal or metalloid to those atoms.", "The remaining notes are on the crystal's structure and ground state.", "The gap in r²SCAN is typically 20 to 30% too narrow, by our tests."], "values": {"mean_charges_e": {"Li": 0.91, "Lu": 2.38, "P": 3.89, "O": -1.57}, "charges_of_unlike_sites_e": {"O1": -1.57, "O2": -1.56, "O3": -1.54, "O4": -1.54, "O5": -1.61, "O6": -1.6}, "mean_basin_volumes_Å3": {"Li": 3.1, "Lu": 11.7, "P": 2.8, "O": 15.7}}, "structure": {"cell": {"a": 16.121, "b": 7.01, "c": 9.473, "beta": 125.86}, "sites": [["Li", "4e", 0, 0.2082, 0.25], ["Lu", "4e", 0, 0.7042, 0.25], ["P", "8f", 0.1367, 0.0504, 0.6162], ["P", "8f", 0.1448, 0.3526, 0.1921], ["O", "8f", 0.0644, 0.0027, 0.4265], ["O", "8f", 0.068, 0.4214, 0.2199], ["O", "8f", 0.1122, 0.2147, 0.6854], ["O", "8f", 0.1272, 0.3822, 0.0211], ["O", "8f", 0.1549, 0.1285, 0.2344], ["O", "8f", 0.2456, 0.0752, 0.6507]], "relaxed_in": "r²SCAN", "starting_structure": "a guess, made by putting other elements into another crystal's structure, and relaxing or resizing it with learned potentials"}, "ground_state": {"method": "r²SCAN", "program": "our DFT code", "energy_above_hull_meV_per_atom": 0, "magnetic_order": "none"}, "run_times": {"this_property": ["Our DFT code, r²SCAN single point with Bader charges (36 atoms, 96 k-points): 47 s on 16 vCPUs (Intel Xeon)."]}}